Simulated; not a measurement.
{"formula": "BaNi2S4", "space_group": "P2_1/m", "property": "Seebeck coefficient against doping and temperature", "of": {"carriers": "holes"}, "method": {"name": "Boltzmann equation at a constant relaxation time, on HSE06's bands with spin–orbit coupling", "program": "The DFT code and BoltzTraP2 26.3.1", "known_error": "In our tests on 16 doped crystals with gaps under 1 eV in r²SCAN, it missed 66 measured coefficients by 20 μV/K in the median, and nine in ten by under 70. Our tests had bands that were fitted to HSE06's levels at fewer k-points."}, "notes": ["Each mass is that of one parabolic band with as many holes and the same conductivity or Seebeck coefficient.", "The values without an axis are for grains of all orientations side by side. In so low a symmetry the axes are the conductivity's principal ones, which are found anew at each doping and temperature.", "While one sign of carrier conducts, the coefficient depends on how the relaxation time changes with energy, and not on its length. The second set of values has scattering in proportion to the density of states, which in doped crystals missed measurements by more, nearly always falling short, and sometimes had the wrong sign.", "Doping only moves the Fermi level in the static crystal's bands, which is crude at 10²¹ per cm³. Phonon drag and polarons are left out, and whether the crystal can be so doped or so heated isn't calculated."], "caution": "Some of these results are doubtful; see the notes after them.", "structure": {"cell": {"a": 6.495, "b": 6.515, "c": 7.145, "beta": 109.43}, "sites": [["Ba", "2e", 0.2825, 0.25, 0.4927], ["Ni", "2a", 0, 0, 0], ["Ni", "2e", 0.5125, 0.25, 0.0079], ["S", "2e", 0.0254, 0.25, 0.8004], ["S", "2e", 0.7909, 0.25, 0.5134], ["S", "4f", 0.3595, 0.0034, 0.1237]], "relaxed_in": "r²SCAN", "starting_structure": "a guess, made by putting other elements into another crystal's structure, and relaxing or resizing it with learned potentials"}, "values": {"net_doping_per_cm3": [1e+18, 1e+19, 1e+20, 1e+21], "seebeck_coefficient_microvolt_per_K": {"300 K": [617, 419, 226, 77], "600 K": [708, 510, 314, 137], "900 K": [761, 562, 365, 177]}, "seebeck_coefficient_with_scattering_by_density_of_states_microvolt_per_K": {"300 K": [580, 382, 190, 22], "600 K": [652, 453, 256, 71], "900 K": [699, 501, 303, 113]}, "seebeck_coefficient_by_axis_microvolt_per_K": {"best conducting": {"300 K": [607, 409, 216, 63], "600 K": [690, 492, 296, 120], "900 K": [744, 546, 349, 163]}, "second": {"300 K": [618, 420, 227, 110], "600 K": [750, 552, 356, 177], "900 K": [798, 600, 402, 209]}, "third": {"300 K": [640, 442, 249, 64], "600 K": [696, 498, 300, 112], "900 K": [739, 541, 343, 151]}}, "conductivity_over_relaxation_time_1e18_per_ohm_m_s": {"300 K": [0.016, 0.16, 1.5, 13], "600 K": [0.013, 0.13, 1.3, 11], "900 K": [0.011, 0.11, 1.1, 9.3]}, "conductivity_over_relaxation_time_by_axis_1e18_per_ohm_m_s": {"best conducting": {"300 K": [0.025, 0.25, 2.4, 19], "600 K": [0.019, 0.19, 1.9, 15], "900 K": [0.014, 0.14, 1.4, 12]}, "second": {"300 K": [0.012, 0.12, 1.2, 11], "600 K": [0.011, 0.11, 1.1, 11], "900 K": [0.01, 0.1, 1.0, 10]}, "third": {"300 K": [0.0097, 0.097, 0.99, 10], "600 K": [0.01, 0.1, 0.99, 7.9], "900 K": [0.0075, 0.075, 0.73, 6.0]}}, "undoped_seebeck_coefficient_microvolt_per_K": {"900 K": -305}, "undoped_seebeck_coefficient_with_scattering_by_density_of_states_microvolt_per_K": {"900 K": -664}, "undoped_seebeck_coefficient_by_axis_microvolt_per_K": {"best conducting": {"900 K": -452}, "second": {"900 K": -395}, "third": {"900 K": 139}}, "undoped_conductivity_over_relaxation_time_1e18_per_ohm_m_s": {"900 K": 5.2e-05}, "undoped_conductivity_over_relaxation_time_by_axis_1e18_per_ohm_m_s": {"best conducting": {"900 K": 8.2e-05}, "second": {"900 K": 4e-05}, "third": {"900 K": 3.5e-05}}, "undoped_carriers_of_each_sign_per_cm3": {"900 K": 1800000000000000.0}, "fermi_level_below_the_valence_band_top_eV": {"300 K": [-0.12, -0.06, 0.0, 0.12], "600 K": [-0.31, -0.19, -0.06, 0.09], "900 K": [-0.52, -0.34, -0.15, 0.05]}, "conductivity_mass_in_electron_masses": {"300 K": [1.8, 1.8, 1.8, 2.1], "600 K": [2.1, 2.1, 2.1, 2.5], "900 K": [2.6, 2.6, 2.7, 3.0]}, "seebeck_mass_in_electron_masses": {"300 K": [2.6, 2.6, 2.6, 2.7], "600 K": [2.6, 2.6, 2.6, 2.7], "900 K": [2.6, 2.6, 2.6, 2.6]}, "highest_power_factor_over_relaxation_time_1e10_W_per_m_K2_s": {"300 K": 9.1, "600 K": 22, "900 K": 29}, "doping_at_that_power_factor_per_cm3": {"300 K": 3e+20, "600 K": 7e+20, "900 K": 1e+21}, "seebeck_coefficient_at_that_power_factor_microvolt_per_K": {"300 K": 147, "600 K": 158, "900 K": 177}, "gap_of_these_bands_eV": 1.95}, "ground_state": {"method": "r²SCAN", "program": "dft", "energy_above_hull_meV_per_atom": 33, "magnetic_order": "none"}, "notes_on_the_results": {"notes": ["HSE06's levels were calculated at every k-point. A rough fit to them, from r²SCAN's bands, served only to choose the first of those k-points.", "The bands have a gap of 1.95 eV, against a gap of 0.78 eV in r²SCAN with spin–orbit coupling.", "Within 0.3 eV of their top, the valence bands have maxima at a point near k = (0.35, 0, 0.1) (2 valleys), at Γ (one valley, 0.11 eV lower), at the zone-boundary point k = (0.5, 0, 0) (one valley, 0.16 eV lower), at the zone-boundary point k = (0, 0.5, 0.5) (one valley, 0.24 eV lower) and further off at other points. Here k is in the reciprocal axes of the conventional cell. Valleys with a barrier of under 15 meV between them count as one. Where two bands cross, the interpolation can make the crossing look like a valley.", "The sums count the calculated bands' states within 1.2 eV of the band edges, with BoltzTraP2's limit on the Fermi function's argument (fd._FD_XMAX) set to 60. For the second set, our script finds the mean squared velocity at each energy in bins of 0.005 meV, on up to eight randomly shifted k-meshes.", "BoltzTraP2 interpolated the bands from 237 k-points that symmetry leaves distinct, and misses further points near the edges by about 1 meV. As a check, the sums were repeated with those further points in the interpolation, with other random shifts. That changes the given tables of Seebeck coefficients and conductivities by 1% or less, with a coefficient's size taken as at least 86 μV/K and at most 500.", "The undoped values hang on the gap, and the coefficient above all on the assumption that electrons and holes have the same relaxation time. At 900 K they hold only for a perfect crystal, since a real one's defects can outnumber so few carriers. At 300 and 600 K so few carriers cross the gap that they aren't given.", "The highest power factor is sought among the dopings of 10¹⁷ to 10²¹ per cm³ that give the coefficient the carriers' own sign, and leave the Fermi level within 0.5 eV of the gap. At 900 K it is still rising at one of those limits.", "The remaining notes are on the crystal's structure and ground state.", "At its size, the gap in r²SCAN is typically 20 to 40% too narrow, by our tests, and can be under half the real one."]}, "run_times": {"this_property": ["r²SCAN+SOC single point with band energies, 7 runs (14 atoms, 72 k-points): from 10 s (bands at 5 k-points) to 81 s (bands at 86 k-points) on 16 vCPUs, summing to 4.2 min.", "Gaussian-process model of a hybrid's correction to the bands, 5 runs: 1 to 4 s each on 4 vCPUs (AMD EPYC), summing to 12 s.", "HSE06+SOC single point with band energies, 5 runs (14 atoms, 20 k-points, light settings): from 2.2 min to 4.2 min (both of those: bands at 9 k-points) on 16 vCPUs (Intel Xeon), summing to 17 min.", "HSE06+SOC single point with band energies, 5 runs (14 atoms, 20 k-points, light settings): from 6.3 min (bands at 30 k-points) to 20 min (bands at 63 k-points) on 16 vCPUs (Intel Xeon), summing to 78 min.", "BoltzTraP2, band interpolation and Boltzmann transport, 2 runs (14 atoms, 13 bands): 16 s (237 irreducible k-points) and 16 s (277 irreducible k-points) on 4 vCPUs (AMD EPYC).", "BoltzTraP2, band interpolation and search for valleys (14 atoms, 13 bands, 237 irreducible k-points): 3 s on 4 vCPUs (AMD EPYC).", "Together these used 27 vCPU-hours."]}}